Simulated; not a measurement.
{"material": "Fd-3m Ge(100) on Fm-3m NiO(100)", "family": "junctions of semiconductors and insulators", "design": {"substrate": "NiO", "film": "Ge", "fit": 1}, "method": "One abrupt interface between two stoichiometric slabs in vacuum, at 0 K, with the film strained to the substrate. Indices are on the axes of each space group's standard setting. Each crystal was relaxed beforehand in r²SCAN+rVV10 in VASP. The learned potential PET-MAD ranked its faces and endings, and with D3 chose the arrangement, and but for magnetic metals and some other magnets set the film's thinning and inner displacements and each slab's far face, which DFT holds as they are. r²SCAN+rVV10 in our DFT code (PAW, 480 eV, dipole correction) relaxed up to 6 Å on each side of the interface, and the same atoms of each slab alone, for up to three pairs of endings. The values are those of the pair with the highest work of separation less the cost of its two cuts, which is the potential's less what the bare slabs gain in DFT. Band edges are those of the unstrained bulk crystals in HSE06, plus any spin–orbit shift from r²SCAN in VASP, lined up by the atoms' potentials in each slab's middle, and followed to the interface along any field there.", "check_against_measurements": {"summary": "The valence offsets were compared with published measurements on 103 pairs, whatever face was measured, and the conduction offsets on 40, many of them derived from measured gaps. They were 0.91 and 0.93 eV off (root mean square). Half of the valence offsets were within 0.38 eV, but 19 missed by over 1 eV, and the worst by 3.9 eV. Sorted afterwards, those with a face that is said to be made neutral by a partly filled plane, or with a warning of a field, did no better than predicting no change, and those with a gap of over 6 eV were about 1.2 eV off. The work and the dipole are unchecked. About a fifth of the library was added after this comparison: most of its magnets, ordered alloys and semimetals, every crystal of over 24 atoms, and those with Pr, Nd or a noble gas.", "properties": {"valence offset": {"bar": "missed, with a mean error in a change of 0.92 eV, against a bar of 0.35 and 1.76 for predicting no change", "least_change_taken_as_resolved": "0.95 eV"}, "conduction offset": {"bar": "missed, with a mean error in a change of 0.70 eV, against a bar of 0.35 and 1.42 for predicting no change", "least_change_taken_as_resolved": "0.95 eV"}}}, "known_limit": "Our DFT code often warns that a k-mesh, which is shifted off Γ, lacks the crystal's symmetry. For 107 bulk crystals with that warning, the HSE06 gaps were within 0.1 eV of VASP's. Its effect on the slabs is untested.", "warnings": ["HSE06 can miss a magnet's gap by over 1 eV. It makes those of iron(III)'s and chromium(III)'s oxides too wide, and those of manganese(II)'s compounds too narrow.", "Nothing tests how far the two crystals would react in time, or whether this interface could be grown. Other faces, endings or oxygen contents can give very different values."], "substrate": {"formula": "NiO", "space_group": "Fm-3m", "lattice_lengths_A": [4.149, 4.149, 4.149], "face": "(100)", "cells_in_the_ending": 1, "outer_planes_before_relaxing": "Ni₂O₂, Ni₂O₂ at 2.1 Å", "on_the_relaxed_bare_face": "each element's outermost atom lies at a depth of 0.0 Å for O and 0.0 Å for Ni", "space_group_note": "The group is that without the spins. The cell was relaxed in a magnetic order of lower symmetry.", "hse06_gap_eV": 4.63, "r2scan_rvv10_gap_without_spin_orbit_coupling_eV": 2.4, "spin_orbit_coupling_included": false, "bare_ionisation_energy_eV": 6.06, "bare_electron_affinity_eV": 1.43}, "film": {"formula": "Ge", "space_group": "Fd-3m", "lattice_lengths_A": [5.658, 5.658, 5.658], "face": "(100)", "cells_in_the_ending": 1, "outer_planes_before_relaxing": "Ge, Ge at 1.4 Å, Ge at 2.8 Å", "note": "The lattice lengths are the unstrained crystal's, and the bare levels the strained film's.", "hse06_gap_eV": 0.67, "r2scan_rvv10_gap_without_spin_orbit_coupling_eV": 0.44, "spin_orbit_coupling_included": true, "bare_ionisation_energy_eV": 4.61, "bare_electron_affinity_eV": 3.94}, "fit": "2 cells of Ge(100) on 2 of NiO(100), with [010] along [01-1], in 34.4 Å² and 108 atoms; the film is strained by +3.8% and +3.6% in the plane and −3.4% along its normal", "values": {"valence_offset_eV": 1.61, "conduction_offset_eV": -2.35, "work_of_separation_J_per_m2": 1.03, "shortest_distance_across_A": 2.36, "interface_dipole_eV": 0.16, "alignment": "straddling (type I), with the lower conduction edge in Ge and the higher valence edge in Ge"}, "standard_errors": {}, "definitions": {"valence_offset_eV": "The film's valence edge less the substrate's.", "conduction_offset_eV": "The film's conduction edge less the substrate's.", "work_of_separation_J_per_m2": "The energy to part the interface into two relaxed slabs, with the film still strained.", "shortest_distance_across_A": "The shortest distance between an atom of the substrate and one of the film.", "interface_dipole_eV": "How far joining raises the film's levels against the substrate's, from where a common vacuum level puts them."}, "search": ["the learned potential PET-MAD, with D3's dispersion, relaxed 32 placings, and has a work of separation of 0.52 J/m² for this one", "NiO ends, before relaxing and in one cell of its face, in Ni₂O₂, Ni₂O₂ at 2.1 Å", "Ge ends, before relaxing and in one cell of its face, in Ge, Ge at 1.4 Å, Ge at 2.8 Å", "the far face of Ge, away from the interface, is capped with hydrogen, which the count of atoms includes", "the potential has no spin, and was given Mg in place of Ni"], "other_endings": [], "bonding": "shortest distance across 2.36 Å (Ge–Ni, the film's atom first); contacts within 1.17 times their covalent radii and 0.7 Å of both atoms' shortest: Ge–Ni 5.8 per nm² at 2.36–2.45 Å", "magnetism": ["bulk NiO is antiferromagnetic, with 1.6 µB on Ni, which came lowest from 3 collinear starts in VASP's r²SCAN before it was relaxed, by 170 meV for each magnetic atom; longer and non-collinear orders weren't tried, and the real crystal's may differ", "in our DFT code's spheres, which differ from VASP's, its magnetic atoms nearest the interface have 1.2 to 1.5 µB on Ni, against 1.6 µB on Ni at the bare face; inside the slab they have 1.6 µB on Ni", "NiO's cells are counted as magnetic ones, and its slab's moments needn't cancel", "with spins started as in the bulk, the joined cell has 0.0 µB, and its parts 0.0"], "moments_of_the_structures_atoms_bohr_magnetons": [1.56, 0.06, -1.56, -0.06, 1.58, -0.03, -1.58, 0.03, 1.56, -0.0, -1.57, 0.0, 1.57, -0.0, -1.57, 0.0, 1.57, -0.0, -1.57, 0.0, 1.57, 0.0, -1.57, 0.0, 1.56, -0.0, -1.57, 0.01, 1.56, -0.01, -1.56, -0.04, 1.21, -0.06, -1.54, 0.05, 1.56, 0.06, -1.56, -0.06, 1.58, -0.03, -1.58, 0.03, 1.56, -0.0, -1.56, 0.0, 1.57, -0.0, -1.57, 0.0, 1.57, -0.0, -1.57, 0.0, 1.57, -0.0, -1.57, -0.0, 1.57, -0.01, -1.56, 0.01, 1.56, 0.04, -1.53, 0.01, 1.54, -0.0, -1.3, 0.05, 0.0, -0.0, 0.0, 0.0, 0.0, 0.0, 0.0, 0.0, 0.0, 0.0, 0.0, 0.01, 0.0, 0.0, 0.0, 0.1, 0.0, -0.0, 0.0, 0.0, 0.0, -0.0, 0.0, 0.0, 0.0, -0.0, 0.0, 0.0, 0.0, -0.01, -0.0, 0.0, 0.0, -0.09, 0.0, -0.0], "structure": {"cell_A": [[0.0, 5.862, 0.0], [-5.873, 0.0, 0.0], [0.0, 0.0, 56.0]], "symbols": "Ni O Ni O Ni O Ni O Ni O Ni O Ni O Ni O Ni O Ni O Ni O Ni O Ni O Ni O Ni O Ni O Ni O Ni O Ni O Ni O Ni O Ni O Ni O Ni O Ni O Ni O Ni O Ni O Ni O Ni O Ni O Ni O Ni O Ni O Ni O Ni O Ge Ge Ge Ge Ge Ge Ge Ge Ge Ge Ge Ge Ge Ge Ge Ge H H Ge Ge Ge Ge Ge Ge Ge Ge Ge Ge Ge Ge Ge Ge Ge Ge H H", "substrate_atoms": 72, "positions_from_the_learned_potential_A": [[-2.94, 5.84, 7.37], [-1.47, 1.44, 7.36], [-2.94, 2.91, 7.38], [-1.47, 4.37, 7.36], [-1.47, 1.44, 9.47], [-2.94, 2.91, 9.49], [-1.47, 4.37, 9.47], [-2.94, 5.84, 9.49], [-2.94, 2.91, 11.57], [-1.47, 4.37, 11.59], [-2.94, 5.84, 11.57], [-1.47, 1.44, 11.59], [-1.47, 4.37, 13.68], [-2.94, 5.84, 13.68], [-1.47, 1.44, 13.68], [-2.94, 2.91, 13.68], [-2.94, 5.84, 15.76], [-1.47, 1.45, 15.76], [-2.94, 2.91, 15.76], [-1.47, 4.38, 15.76], [-1.47, 1.45, 17.83], [-2.94, 2.92, 17.83], [-1.47, 4.38, 17.83], [-2.94, 5.85, 17.83], [-2.94, 2.92, 19.95], [-1.47, 4.38, 19.91], [-2.94, 5.85, 19.96], [-1.47, 1.45, 19.91], [-1.47, 4.38, 22.07], [-2.93, 5.85, 22.02], [-1.47, 1.45, 22.06], [-2.93, 2.92, 22.02], [-2.93, 5.84, 24.24], [-1.46, 1.46, 24.13], [-2.94, 2.91, 24.15], [-1.46, 4.37, 24.14], [-0.0, 5.84, 7.37], [-4.41, 1.44, 7.36], [-0.0, 2.91, 7.38], [-4.41, 4.37, 7.36], [-4.41, 1.44, 9.47], [-0.0, 2.91, 9.49], [-4.41, 4.37, 9.47], [-0.0, 5.84, 9.49], [-0.0, 2.91, 11.57], [-4.41, 4.37, 11.59], [-0.0, 5.84, 11.57], [-4.41, 1.44, 11.59], [-4.4, 4.37, 13.68], [-5.87, 5.84, 13.68], [-4.4, 1.44, 13.68], [-5.87, 2.91, 13.68], [-5.87, 5.84, 15.76], [-4.4, 1.45, 15.76], [-5.87, 2.91, 15.76], [-4.4, 4.38, 15.76], [-4.4, 1.45, 17.83], [-5.87, 2.92, 17.83], [-4.4, 4.38, 17.83], [-5.87, 5.85, 17.83], [-5.87, 2.92, 19.96], [-4.4, 4.38, 19.91], [-5.87, 5.85, 19.95], [-4.4, 1.45, 19.91], [-4.4, 4.39, 22.06], [-5.87, 5.85, 22.01], [-4.4, 1.45, 22.06], [-5.87, 2.92, 22.01], [-5.87, 5.85, 24.15], [-4.41, 1.46, 24.12], [-5.87, 2.92, 24.16], [-4.41, 4.38, 24.13], [-1.12, 4.06, 47.7], [-2.58, 2.59, 46.37], [-1.11, 1.12, 45.0], [-5.52, 2.59, 43.63], [-1.12, 4.05, 42.25], [-5.52, 5.52, 40.89], [-4.05, 4.05, 39.52], [-5.52, 2.59, 38.15], [-1.12, 4.05, 36.79], [-2.58, 2.59, 35.42], [-1.12, 1.12, 34.05], [-5.52, 2.59, 32.69], [-1.11, 4.05, 31.36], [-2.52, 2.65, 29.92], [-1.17, 1.09, 28.51], [-4.86, 1.93, 27.6], [-0.28, 3.21, 48.64], [-1.97, 4.92, 48.62], [-4.05, 1.13, 47.7], [-5.51, 5.52, 46.37], [-4.05, 4.06, 45.0], [-2.58, 5.52, 43.63], [-4.05, 1.12, 42.25], [-2.58, 2.59, 40.89], [-1.12, 1.12, 39.52], [-2.58, 5.52, 38.15], [-4.05, 1.12, 36.79], [-5.52, 5.52, 35.42], [-4.05, 4.05, 34.05], [-2.58, 5.52, 32.69], [-4.05, 1.12, 31.26], [-5.58, 5.46, 29.93], [-4.01, 4.11, 28.51], [-3.07, 0.14, 27.08], [-3.21, 0.28, 48.64], [-4.91, 1.99, 48.62]], "relaxed_positions_A": [[-2.94, 5.84, 7.37], [-1.47, 1.44, 7.36], [-2.94, 2.91, 7.38], [-1.47, 4.37, 7.36], [-1.47, 1.44, 9.47], [-2.94, 2.91, 9.49], [-1.47, 4.37, 9.47], [-2.94, 5.84, 9.49], [-2.94, 2.91, 11.57], [-1.47, 4.37, 11.59], [-2.94, 5.84, 11.57], [-1.47, 1.44, 11.59], [-1.47, 4.37, 13.68], [-2.94, 5.84, 13.68], [-1.47, 1.44, 13.68], [-2.94, 2.91, 13.68], [-2.94, 5.84, 15.76], [-1.47, 1.45, 15.76], [-2.94, 2.91, 15.76], [-1.47, 4.38, 15.76], [-1.47, 1.45, 17.83], [-2.94, 2.92, 17.83], [-1.47, 4.38, 17.83], [-2.94, 5.85, 17.83], [-2.92, 2.92, 19.91], [-1.46, 4.38, 19.92], [-2.92, 5.84, 19.92], [-1.46, 1.45, 19.91], [-1.44, 4.37, 22.02], [-2.91, 5.84, 22.0], [-1.44, 1.44, 22.0], [-2.91, 2.91, 21.99], [-2.91, 5.84, 24.16], [-1.43, 1.44, 24.04], [-2.87, 2.93, 24.03], [-1.43, 4.37, 24.08], [-0.0, 5.84, 7.37], [-4.41, 1.44, 7.36], [-0.0, 2.91, 7.38], [-4.41, 4.37, 7.36], [-4.41, 1.44, 9.47], [-0.0, 2.91, 9.49], [-4.41, 4.37, 9.47], [-0.0, 5.84, 9.49], [-0.0, 2.91, 11.57], [-4.41, 4.37, 11.59], [-0.0, 5.84, 11.57], [-4.41, 1.44, 11.59], [-4.4, 4.37, 13.68], [-5.87, 5.84, 13.68], [-4.4, 1.44, 13.68], [-5.87, 2.91, 13.68], [-5.87, 5.84, 15.76], [-4.4, 1.45, 15.76], [-5.87, 2.91, 15.76], [-4.4, 4.38, 15.76], [-4.4, 1.45, 17.83], [-5.87, 2.92, 17.83], [-4.4, 4.38, 17.83], [-5.87, 5.85, 17.83], [-5.86, 2.92, 19.92], [-4.39, 4.38, 19.91], [-5.86, 5.84, 19.91], [-4.39, 1.45, 19.91], [-4.38, 4.37, 22.0], [-5.85, 5.84, 21.99], [-4.38, 1.44, 21.97], [-5.85, 2.92, 22.0], [-5.85, 5.82, 24.03], [-4.36, 1.44, 23.96], [-5.8, 2.87, 24.19], [-4.36, 4.38, 24.04], [-1.19, 4.12, 46.85], [-2.65, 2.65, 45.52], [-1.18, 1.18, 44.16], [-5.59, 2.65, 42.78], [-1.19, 4.11, 41.41], [-5.59, 5.57, 40.05], [-4.12, 4.11, 38.68], [-5.59, 2.64, 37.31], [-1.19, 4.11, 35.95], [-2.66, 2.64, 34.58], [-1.19, 1.18, 33.21], [-5.59, 2.64, 31.85], [-1.19, 4.11, 30.52], [-2.61, 2.7, 29.09], [-1.21, 1.18, 27.68], [-5.13, 2.19, 26.45], [-0.35, 3.27, 47.8], [-2.04, 4.98, 47.78], [-4.12, 1.19, 46.85], [-5.59, 5.58, 45.52], [-4.12, 4.11, 44.16], [-2.65, 5.58, 42.78], [-4.12, 1.18, 41.41], [-2.66, 2.64, 40.05], [-1.19, 1.18, 38.68], [-2.66, 5.57, 37.31], [-4.12, 1.18, 35.95], [-5.59, 5.57, 34.58], [-4.12, 4.11, 33.21], [-2.66, 5.57, 31.85], [-4.13, 1.18, 30.42], [-5.65, 5.53, 29.09], [-4.12, 4.13, 27.68], [-3.23, 0.28, 26.47], [-3.29, 0.33, 47.8], [-4.98, 2.05, 47.78]], "largest_force_eV_per_A": 0.078}, "run_times": ["structure search with the learned potential PET-MAD and D3 (108 atoms): 213 s on 16 vCPUs (AMD EPYC).", "r²SCAN+rVV10 potentials and edges of a bulk crystal in our DFT code, 2 runs (2 to 4 atoms): 3 to 7 s each on 16 vCPUs (AMD EPYC).", "HSE06 band edges of a bulk crystal in our DFT code, 2 runs (2 to 4 atoms): 4 to 9 s each on 16 vCPUs (AMD EPYC).", "r²SCAN+rVV10 relaxation of a slab in our DFT code, 4 runs (36 to 108 atoms): 45 to 3,683 s each on 16 vCPUs (AMD EPYC, Intel Xeon).", "r²SCAN+rVV10 single point of a slab in our DFT code, 3 runs (36 to 108 atoms): 25 to 532 s each on 16 vCPUs (Intel Xeon)."]}